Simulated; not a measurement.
{"material": "Fm-3m ZrO₂(110) on F-43m GaAs(110)", "family": "junctions of semiconductors and insulators", "design": {"substrate": "GaAs", "film": "ZrO2 Fm-3m", "fit": 1}, "method": "One abrupt interface between two stoichiometric slabs in vacuum, at 0 K, with the film strained to the substrate. Indices are on the axes of each space group's standard setting. Each crystal was relaxed beforehand in r²SCAN+rVV10 in VASP. The learned potential PET-MAD ranked its faces and endings, and with D3 chose the arrangement, and but for magnetic metals and some other magnets set the film's thinning and inner displacements and each slab's far face, which DFT holds as they are. r²SCAN+rVV10 in our DFT code (PAW, 480 eV, dipole correction) relaxed up to 6 Å on each side of the interface, and the same atoms of each slab alone, for up to three pairs of endings. The values are those of the pair with the highest work of separation less the cost of its two cuts, which is the potential's less what the bare slabs gain in DFT. Band edges are those of the unstrained bulk crystals in HSE06, plus any spin–orbit shift from r²SCAN in VASP, lined up by the atoms' potentials in each slab's middle, and followed to the interface along any field there.", "check_against_measurements": {"summary": "The valence offsets were compared with published measurements on 103 pairs, whatever face was measured, and the conduction offsets on 40, many of them derived from measured gaps. They were 0.91 and 0.93 eV off (root mean square). Half of the valence offsets were within 0.38 eV, but 19 missed by over 1 eV, and the worst by 3.9 eV. Sorted afterwards, those with a face that is said to be made neutral by a partly filled plane, or with a warning of a field, did no better than predicting no change, and those with a gap of over 6 eV were about 1.2 eV off. The work and the dipole are unchecked. About a fifth of the library was added after this comparison: most of its magnets, ordered alloys and semimetals, every crystal of over 24 atoms, and those with Pr, Nd or a noble gas.", "properties": {"valence offset": {"bar": "missed, with a mean error in a change of 0.92 eV, against a bar of 0.35 and 1.76 for predicting no change", "least_change_taken_as_resolved": "0.95 eV"}, "conduction offset": {"bar": "missed, with a mean error in a change of 0.70 eV, against a bar of 0.35 and 1.42 for predicting no change", "least_change_taken_as_resolved": "0.95 eV"}}}, "known_limit": "Our DFT code often warns that a k-mesh, which is shifted off Γ, lacks the crystal's symmetry. For 107 bulk crystals with that warning, the HSE06 gaps were within 0.1 eV of VASP's. Its effect on the slabs is untested.", "warnings": ["Nothing tests how far the two crystals would react in time, or whether this interface could be grown. Other faces, endings or oxygen contents can give very different values."], "caution": "Some of these results are doubtful; see the notes after them.", "substrate": {"formula": "GaAs", "space_group": "F-43m", "lattice_lengths_A": [5.65, 5.65, 5.65], "face": "(110)", "cells_in_the_ending": 1, "outer_planes_before_relaxing": "GaAs, GaAs at 2.0 Å", "on_the_relaxed_bare_face": "each element's outermost atom lies at a depth of 0.0 Å for As and 0.7 Å for Ga", "hse06_gap_eV": 1.31, "r2scan_rvv10_gap_without_spin_orbit_coupling_eV": 1.02, "spin_orbit_coupling_included": true, "bare_ionisation_energy_eV": 5.17, "bare_electron_affinity_eV": 3.86}, "film": {"formula": "ZrO2", "space_group": "Fm-3m", "lattice_lengths_A": [5.081, 5.081, 5.081], "face": "(110)", "cells_in_the_ending": 1, "outer_planes_before_relaxing": "ZrO₂, ZrO₂ at 1.8 Å", "on_the_relaxed_bare_face": "each element's outermost atom lies at a depth of 0.0 Å for O and 0.8 Å for Zr", "note": "The lattice lengths are the unstrained crystal's, and the bare levels the strained film's.", "hse06_gap_eV": 5.0, "r2scan_rvv10_gap_without_spin_orbit_coupling_eV": 3.89, "spin_orbit_coupling_included": true, "bare_ionisation_energy_eV": 7.35, "bare_electron_affinity_eV": 2.35}, "fit": "4 cells of ZrO₂(110) on 3 of GaAs(110), with [1-10] along [1-1-2], in 67.7 Å² and 204 atoms; the film is strained by −3.7% and −3.7% in the plane and +3.2% along its normal", "values": {"valence_offset_eV": -2.68, "conduction_offset_eV": 1.01, "work_of_separation_J_per_m2": 0.71, "shortest_distance_across_A": 1.84, "interface_dipole_eV": -0.5, "alignment": "straddling (type I), with the lower conduction edge in GaAs and the higher valence edge in GaAs"}, "standard_errors": {}, "definitions": {"valence_offset_eV": "The film's valence edge less the substrate's.", "conduction_offset_eV": "The film's conduction edge less the substrate's.", "work_of_separation_J_per_m2": "The energy to part the interface into two relaxed slabs, with the film still strained.", "shortest_distance_across_A": "The shortest distance between an atom of the substrate and one of the film.", "interface_dipole_eV": "How far joining raises the film's levels against the substrate's, from where a common vacuum level puts them."}, "search": ["the learned potential PET-MAD, with D3's dispersion, relaxed 32 placings, and has a work of separation of 0.71 J/m² for this one", "GaAs ends, before relaxing and in one cell of its face, in GaAs, GaAs at 2.0 Å", "ZrO₂ ends, before relaxing and in one cell of its face, in ZrO₂, ZrO₂ at 1.8 Å"], "other_endings": [], "bonding": "shortest distance across 1.84 Å (O–Ga, the film's atom first); contacts within 1.17 times their covalent radii and 0.7 Å of both atoms' shortest: O–Ga 1.5 per nm² at 1.84 Å, Zr–As 3.0 per nm² at 2.96–3.08 Å", "structure": {"cell_A": [[3.995, 5.65, 0.0], [-7.99, 5.65, 0.0], [0.0, 0.0, 57.6]], "symbols": "Ga As Ga As Ga As Ga As Ga As Ga As Ga As Ga As Ga As Ga As Ga As Ga As Ga As Ga As Ga As Ga As Ga As Ga As Ga As Ga As Ga As Ga As Ga As Ga As Ga As Ga As Ga As Ga As Ga As Ga As Ga As Ga As Ga As Ga As Ga As Ga As Zr O O Zr O O Zr O O Zr O O Zr O O Zr O O Zr O O Zr O O Zr O O Zr O O Zr O O Zr O O Zr O O Zr O O Zr O O Zr O O Zr O O Zr O O Zr O O Zr O O Zr O O Zr O O Zr O O Zr O O Zr O O Zr O O Zr O O Zr O O Zr O O Zr O O Zr O O Zr O O Zr O O Zr O O Zr O O Zr O O Zr O O Zr O O Zr O O Zr O O Zr O O Zr O O Zr O O Zr O O", "substrate_atoms": 72, "positions_from_the_learned_potential_A": [[-2.0, 8.07, 7.6], [-4.0, 6.88, 6.93], [-4.0, 5.66, 9.08], [-6.0, 4.25, 9.18], [-2.0, 8.46, 11.18], [-4.0, 7.04, 11.15], [-3.99, 5.65, 13.16], [-5.99, 4.24, 13.16], [-2.0, 8.47, 15.16], [-3.99, 7.06, 15.16], [-3.99, 5.65, 17.15], [-5.99, 4.24, 17.15], [-2.0, 8.47, 19.15], [-3.99, 7.06, 19.15], [-3.99, 5.65, 21.15], [-5.99, 4.24, 21.15], [-2.0, 8.47, 23.15], [-3.99, 7.06, 23.15], [-3.98, 5.63, 25.13], [-1.99, 9.88, 25.17], [-1.98, 8.5, 27.23], [-3.99, 7.11, 27.09], [-3.94, 5.31, 28.67], [-1.94, 9.79, 29.32], [-6.0, 8.07, 7.6], [-0.01, 1.23, 6.93], [-0.0, 0.01, 9.08], [1.99, 4.25, 9.18], [-5.99, 8.46, 11.18], [-0.0, 1.39, 11.15], [-7.99, 5.65, 13.16], [2.0, 4.24, 13.16], [-5.99, 8.47, 15.16], [0.0, 1.41, 15.16], [0.0, 0.0, 17.15], [2.0, 4.24, 17.15], [-5.99, 8.47, 19.15], [0.0, 1.41, 19.15], [0.0, 0.0, 21.15], [2.0, 4.24, 21.15], [-5.99, 8.47, 23.15], [0.0, 1.41, 23.15], [3.98, 5.63, 25.15], [1.99, 4.2, 25.16], [1.92, 2.77, 27.18], [-0.03, 1.32, 27.16], [-4.02, 11.15, 29.14], [1.95, 4.0, 29.26], [-2.0, 2.42, 7.6], [-0.01, 6.88, 6.93], [-0.0, 5.66, 9.08], [-2.0, 4.25, 9.18], [-2.0, 2.81, 11.18], [-0.0, 7.04, 11.15], [0.0, 5.65, 13.16], [-2.0, 4.24, 13.16], [-2.0, 2.82, 15.16], [0.0, 7.06, 15.16], [0.0, 5.65, 17.15], [-2.0, 4.24, 17.15], [-2.0, 2.82, 19.15], [0.0, 7.06, 19.15], [0.0, 5.65, 21.15], [-2.0, 4.24, 21.15], [-2.0, 2.82, 23.15], [0.0, 7.06, 23.15], [0.01, 5.65, 25.13], [-1.98, 4.22, 25.15], [-1.93, 2.85, 27.21], [0.03, 7.12, 27.1], [0.02, 5.27, 28.63], [-1.96, 4.13, 29.35], [-1.3, 9.21, 50.41], [-3.3, 4.27, 50.67], [-1.28, 2.84, 50.67], [-2.3, 3.56, 48.93], [1.71, 7.08, 48.76], [-0.32, 8.52, 48.76], [-1.29, 9.21, 46.85], [-3.27, 4.25, 46.92], [-1.3, 2.86, 46.92], [-2.29, 3.56, 45.07], [1.72, 7.08, 45.07], [-0.31, 8.51, 45.07], [-1.29, 9.21, 43.22], [-3.27, 4.25, 43.22], [-1.31, 2.87, 43.22], [-2.29, 3.56, 41.36], [1.72, 7.08, 41.36], [-0.31, 8.51, 41.36], [-1.29, 9.21, 39.51], [-3.27, 4.25, 39.51], [-1.31, 2.87, 39.51], [-2.29, 3.56, 37.65], [1.72, 7.08, 37.65], [-0.31, 8.51, 37.65], [-1.3, 9.17, 35.87], [-3.25, 4.23, 35.85], [-1.28, 2.86, 35.71], [-2.32, 3.56, 33.85], [1.57, 7.05, 33.98], [-0.35, 8.63, 33.94], [-1.41, 9.28, 32.22], [-3.4, 4.31, 32.04], [-1.17, 2.81, 32.25], [2.7, 6.38, 50.41], [0.7, 1.44, 50.67], [-5.28, 5.67, 50.67], [-6.29, 6.39, 48.93], [-2.28, 9.91, 48.76], [3.68, 5.69, 48.76], [2.7, 6.38, 46.85], [0.73, 1.42, 46.92], [-5.3, 5.68, 46.92], [-6.29, 6.38, 45.07], [-2.27, 9.9, 45.07], [3.68, 5.69, 45.07], [2.7, 6.38, 43.22], [0.72, 1.43, 43.22], [-5.31, 5.69, 43.22], [-6.29, 6.38, 41.36], [-2.27, 9.9, 41.36], [3.68, 5.69, 41.36], [2.7, 6.38, 39.51], [0.72, 1.43, 39.51], [-5.31, 5.69, 39.51], [-6.29, 6.38, 37.65], [-2.27, 9.9, 37.65], [3.68, 5.69, 37.65], [2.66, 6.4, 35.79], [0.75, 1.43, 35.85], [-5.29, 5.65, 35.79], [-6.25, 6.33, 34.07], [-2.4, 9.84, 33.97], [-0.26, 0.24, 33.78], [2.57, 6.39, 32.12], [-0.19, 0.94, 30.6], [-5.46, 5.83, 32.18], [-3.3, 6.38, 50.41], [-1.3, 7.09, 50.67], [0.71, 5.67, 50.67], [-0.3, 6.39, 48.93], [-0.29, 4.26, 48.76], [-2.31, 5.69, 48.76], [-3.29, 6.38, 46.85], [-1.27, 7.07, 46.92], [0.69, 5.68, 46.92], [-0.3, 6.38, 45.07], [-0.28, 4.25, 45.07], [-2.31, 5.69, 45.07], [-3.29, 6.38, 43.22], [-1.27, 7.08, 43.22], [0.68, 5.69, 43.22], [-0.3, 6.38, 41.36], [-0.28, 4.25, 41.36], [-2.31, 5.69, 41.36], [-3.29, 6.38, 39.51], [-1.27, 7.08, 39.51], [0.68, 5.69, 39.51], [-0.3, 6.38, 37.65], [-0.28, 4.25, 37.65], [-2.31, 5.69, 37.65], [-3.27, 6.39, 35.88], [-1.24, 7.05, 35.74], [0.72, 5.66, 35.93], [-0.4, 6.48, 33.79], [-0.22, 4.42, 33.93], [-2.4, 5.66, 33.97], [-3.4, 6.42, 32.34], [-1.4, 7.15, 32.14], [0.61, 5.77, 31.87], [0.7, 3.56, 50.41], [2.69, 4.27, 50.67], [-3.28, 8.49, 50.67], [-4.29, 9.21, 48.93], [-4.28, 7.08, 48.76], [1.68, 2.87, 48.76], [0.7, 3.56, 46.85], [2.73, 4.25, 46.92], [-3.3, 8.51, 46.92], [-4.29, 9.21, 45.07], [-4.27, 7.08, 45.07], [1.68, 2.87, 45.07], [0.7, 3.56, 43.22], [2.72, 4.25, 43.22], [-3.31, 8.51, 43.22], [-4.29, 9.21, 41.36], [-4.27, 7.08, 41.36], [1.68, 2.87, 41.36], [0.7, 3.56, 39.51], [2.72, 4.25, 39.51], [-3.31, 8.51, 39.51], [-4.29, 9.21, 37.65], [-4.27, 7.08, 37.65], [1.68, 2.87, 37.65], [0.68, 3.59, 35.83], [2.71, 4.23, 35.6], [-3.27, 8.5, 35.92], [-4.39, 9.25, 33.73], [-4.27, 7.17, 34.06], [1.49, 2.69, 33.66], [0.64, 3.77, 32.11], [2.61, 4.33, 32.16], [-3.42, 8.48, 32.0]], "relaxed_positions_A": [[-2.0, 8.07, 7.6], [-4.0, 6.88, 6.93], [-4.0, 5.66, 9.08], [-6.0, 4.25, 9.18], [-2.0, 8.46, 11.18], [-4.0, 7.04, 11.15], [-3.99, 5.65, 13.16], [-5.99, 4.24, 13.16], [-2.0, 8.47, 15.16], [-3.99, 7.06, 15.16], [-3.99, 5.65, 17.15], [-5.99, 4.24, 17.15], [-2.0, 8.47, 19.15], [-3.99, 7.06, 19.15], [-3.99, 5.65, 21.15], [-5.99, 4.24, 21.15], [-2.0, 8.47, 23.15], [-3.99, 7.06, 23.15], [-3.99, 5.64, 25.12], [-2.0, 9.87, 25.17], [-1.99, 8.49, 27.22], [-4.0, 7.11, 27.1], [-3.95, 5.28, 28.63], [-1.95, 9.79, 29.31], [-6.0, 8.07, 7.6], [-0.01, 1.23, 6.93], [-0.0, 0.01, 9.08], [1.99, 4.25, 9.18], [-5.99, 8.46, 11.18], [-0.0, 1.39, 11.15], [-7.99, 5.65, 13.16], [2.0, 4.24, 13.16], [-5.99, 8.47, 15.16], [0.0, 1.41, 15.16], [0.0, 0.0, 17.15], [2.0, 4.24, 17.15], [-5.99, 8.47, 19.15], [0.0, 1.41, 19.15], [0.0, 0.0, 21.15], [2.0, 4.24, 21.15], [-5.99, 8.47, 23.15], [0.0, 1.41, 23.15], [3.98, 5.63, 25.14], [1.99, 4.2, 25.16], [1.91, 2.78, 27.18], [-0.03, 1.31, 27.16], [-4.02, 11.15, 29.15], [1.94, 4.01, 29.27], [-2.0, 2.42, 7.6], [-0.01, 6.88, 6.93], [-0.0, 5.66, 9.08], [-2.0, 4.25, 9.18], [-2.0, 2.81, 11.18], [-0.0, 7.04, 11.15], [0.0, 5.65, 13.16], [-2.0, 4.24, 13.16], [-2.0, 2.82, 15.16], [0.0, 7.06, 15.16], [0.0, 5.65, 17.15], [-2.0, 4.24, 17.15], [-2.0, 2.82, 19.15], [0.0, 7.06, 19.15], [0.0, 5.65, 21.15], [-2.0, 4.24, 21.15], [-2.0, 2.82, 23.15], [0.0, 7.06, 23.15], [0.01, 5.64, 25.12], [-1.99, 4.22, 25.15], [-1.93, 2.84, 27.18], [0.02, 7.11, 27.1], [-0.0, 5.28, 28.65], [-1.98, 4.08, 29.32], [-1.29, 9.25, 50.41], [-3.29, 4.3, 50.67], [-1.27, 2.88, 50.67], [-2.28, 3.6, 48.93], [1.72, 7.12, 48.77], [-0.31, 8.56, 48.76], [-1.28, 9.24, 46.85], [-3.25, 4.28, 46.92], [-1.29, 2.9, 46.92], [-2.28, 3.6, 45.07], [1.73, 7.11, 45.07], [-0.3, 8.55, 45.07], [-1.28, 9.25, 43.22], [-3.26, 4.29, 43.22], [-1.3, 2.9, 43.22], [-2.28, 3.6, 41.36], [1.73, 7.11, 41.36], [-0.3, 8.55, 41.36], [-1.28, 9.25, 39.51], [-3.26, 4.29, 39.51], [-1.3, 2.9, 39.51], [-2.28, 3.6, 37.66], [1.73, 7.11, 37.66], [-0.3, 8.55, 37.66], [-1.28, 9.2, 35.84], [-3.22, 4.26, 35.84], [-1.26, 2.89, 35.69], [-2.31, 3.61, 33.82], [1.56, 7.08, 33.96], [-0.35, 8.68, 33.92], [-1.41, 9.34, 32.18], [-3.4, 4.38, 32.02], [-1.17, 2.86, 32.24], [2.71, 6.42, 50.41], [0.71, 1.48, 50.67], [-5.27, 5.71, 50.67], [-6.28, 6.42, 48.93], [-2.27, 9.95, 48.77], [3.69, 5.73, 48.76], [2.71, 6.42, 46.85], [0.74, 1.46, 46.92], [-5.29, 5.72, 46.92], [-6.28, 6.42, 45.07], [-2.26, 9.94, 45.07], [3.69, 5.73, 45.07], [2.71, 6.42, 43.22], [0.73, 1.46, 43.22], [-5.3, 5.73, 43.22], [-6.28, 6.42, 41.36], [-2.26, 9.94, 41.36], [3.69, 5.73, 41.36], [2.71, 6.42, 39.51], [0.73, 1.46, 39.51], [-5.3, 5.73, 39.51], [-6.28, 6.42, 37.66], [-2.26, 9.94, 37.66], [3.69, 5.73, 37.66], [2.67, 6.43, 35.76], [0.77, 1.45, 35.85], [-5.26, 5.68, 35.78], [-6.24, 6.37, 34.06], [-2.4, 9.89, 33.97], [-0.26, 0.3, 33.78], [2.57, 6.44, 32.08], [-0.16, 0.96, 30.62], [-5.47, 5.89, 32.18], [-3.28, 6.42, 50.41], [-1.29, 7.13, 50.67], [0.73, 5.71, 50.67], [-0.29, 6.42, 48.93], [-0.28, 4.3, 48.77], [-2.3, 5.73, 48.76], [-3.28, 6.42, 46.85], [-1.26, 7.11, 46.92], [0.7, 5.72, 46.92], [-0.28, 6.42, 45.07], [-0.26, 4.29, 45.07], [-2.3, 5.73, 45.07], [-3.28, 6.42, 43.22], [-1.26, 7.11, 43.22], [0.7, 5.73, 43.22], [-0.28, 6.42, 41.36], [-0.26, 4.29, 41.36], [-2.3, 5.73, 41.36], [-3.28, 6.42, 39.51], [-1.26, 7.11, 39.51], [0.7, 5.73, 39.51], [-0.28, 6.42, 37.66], [-0.26, 4.29, 37.66], [-2.3, 5.73, 37.66], [-3.25, 6.43, 35.86], [-1.21, 7.07, 35.73], [0.75, 5.69, 35.93], [-0.4, 6.53, 33.74], [-0.23, 4.48, 33.91], [-2.41, 5.72, 33.95], [-3.42, 6.48, 32.31], [-1.41, 7.21, 32.11], [0.6, 5.81, 31.82], [0.71, 3.6, 50.41], [2.71, 4.3, 50.67], [-3.27, 8.53, 50.67], [-4.28, 9.25, 48.93], [-4.27, 7.12, 48.77], [1.69, 2.91, 48.76], [0.72, 3.59, 46.85], [2.74, 4.28, 46.92], [-3.29, 8.55, 46.92], [-4.28, 9.25, 45.07], [-4.26, 7.11, 45.07], [1.69, 2.9, 45.07], [0.71, 3.6, 43.22], [2.73, 4.29, 43.22], [-3.3, 8.55, 43.22], [-4.28, 9.25, 41.36], [-4.26, 7.11, 41.36], [1.69, 2.9, 41.36], [0.71, 3.6, 39.51], [2.73, 4.29, 39.51], [-3.3, 8.55, 39.51], [-4.28, 9.25, 37.66], [-4.26, 7.11, 37.66], [1.69, 2.9, 37.66], [0.69, 3.63, 35.78], [2.74, 4.25, 35.6], [-3.24, 8.52, 35.93], [-4.38, 9.3, 33.73], [-4.27, 7.23, 34.05], [1.48, 2.74, 33.67], [0.65, 3.81, 32.06], [2.59, 4.38, 32.18], [-3.44, 8.54, 31.99]], "largest_force_eV_per_A": 0.052}, "notes_on_the_results": {"warnings": ["In the slab of ZrO₂, the elements' potentials have shifted from the bulk's by amounts that differ by 0.43 eV, and their mean places its edges.", "The joined cell has rearranged, moving an atom of O in ZrO₂ by 1.8 Å, and another search could end elsewhere.", "The crystals have begun to react or mix, and the values include that. These atoms have lost at least half of their shortest bonds to their own crystal, and are bonded to the other: 1 O of ZrO₂ (from Zr to Ga)."]}, "run_times": ["structure search with the learned potential PET-MAD and D3 (204 atoms): 681 s on 16 vCPUs (AMD EPYC).", "r²SCAN+rVV10 potentials and edges of a bulk crystal in our DFT code, 2 runs (2 to 3 atoms): 3 to 9 s each on 16 vCPUs (AMD EPYC, Intel Xeon).", "HSE06 band edges of a bulk crystal in our DFT code, 2 runs (2 to 3 atoms): 7 to 11 s each on 16 vCPUs (Intel Xeon).", "r²SCAN+rVV10 relaxation of a slab in our DFT code, 3 runs (72 to 204 atoms): 34 to 836 s each on 16 vCPUs (AMD EPYC).", "r²SCAN+rVV10 single point of a slab in our DFT code, 3 runs (72 to 204 atoms): 44 to 227 s each on 16 vCPUs (AMD EPYC)."]}